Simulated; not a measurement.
{"series": "Ordered monolayers: R = benzyl; bare Cu(111); 3.64 molecules per nm²", "what_changes": "the head", "about": "These values are gathered from the members' own records, and the series may have further members that aren't given here. A pair of members is compared in the methods that have both. The methods disagree on it if two put it in opposite orders, each by more than any stated margin, and it's otherwise too close to tell if one is within that margin. Signs are counted likewise. A percentage is null where the mean size is within the margin. Agreement between methods doesn't show that they're right.", "quantities": [{"quantity": "the energy of the equation, per molecule, in eV", "methods_and_checks": ["Plane-wave PAW DFT in VASP 6.6.1, at 0 K with no vibrations. rev-vdW-DF2 relaxed the structures, and r²SCAN+rVV10, optB88-vdW and BEEF-vdW are single points on those. These calculations missed our marks against measured monolayers, as their changes of work function are off by 69 to 87%, mostly too negative, and their energies are unchecked. A second, harder search of 55 random layers found a packing over 0.1 eV lower for 3 of them, by up to 0.3 eV (16%). It moved their changes of work function, which depend strongly on the packing, by about 0.14 eV (12%) on average, and by up to 1.6 eV."], "members": [{"member": "R–COOH → RCOO* + ½ H₂", "rev-vdW-DF2": -0.97, "r²SCAN+rVV10": -1.24, "optB88-vdW": -1.23, "BEEF-vdW": -0.57}, {"member": "R–SH → RS* + ½ H₂", "rev-vdW-DF2": -1.56, "r²SCAN+rVV10": -1.82, "optB88-vdW": -1.68, "BEEF-vdW": -1.06}], "agreement": {"margin": 0.1, "all methods": {"on_each_member's_sign": {"agree": 2, "disagree": 0}, "on_each_pair's_order": {"agree": 1, "disagree": 0}}, "r²SCAN+rVV10 against rev-vdW-DF2": {"on_each_member's_sign": {"agree": 2, "disagree": 0}, "on_each_pair's_order": {"agree": 1, "disagree": 0}, "mean_difference": -0.265, "mean_absolute_difference_as_percent_of_the_mean_size": 20.9, "mean_absolute_difference_in_changes_between_members_as_percent_of_their_mean_size": 1.7}, "optB88-vdW against rev-vdW-DF2": {"on_each_member's_sign": {"agree": 2, "disagree": 0}, "on_each_pair's_order": {"agree": 1, "disagree": 0}, "mean_difference": -0.19, "mean_absolute_difference_as_percent_of_the_mean_size": 15.0, "mean_absolute_difference_in_changes_between_members_as_percent_of_their_mean_size": 23.7}, "BEEF-vdW against rev-vdW-DF2": {"on_each_member's_sign": {"agree": 2, "disagree": 0}, "on_each_pair's_order": {"agree": 1, "disagree": 0}, "mean_difference": 0.45, "mean_absolute_difference_as_percent_of_the_mean_size": 35.6, "mean_absolute_difference_in_changes_between_members_as_percent_of_their_mean_size": 16.9}}}, {"quantity": "the change of work function, in eV", "methods_and_checks": ["Plane-wave PAW DFT in VASP 6.6.1, at 0 K with no vibrations. rev-vdW-DF2 relaxed the structures, and r²SCAN+rVV10, optB88-vdW and BEEF-vdW are single points on those. These calculations missed our marks against measured monolayers, as their changes of work function are off by 69 to 87%, mostly too negative, and their energies are unchecked. A second, harder search of 55 random layers found a packing over 0.1 eV lower for 3 of them, by up to 0.3 eV (16%). It moved their changes of work function, which depend strongly on the packing, by about 0.14 eV (12%) on average, and by up to 1.6 eV."], "members": [{"member": "R–COOH → RCOO* + ½ H₂", "rev-vdW-DF2": -0.65, "r²SCAN+rVV10": -0.69, "optB88-vdW": -0.61, "BEEF-vdW": -0.49}, {"member": "R–SH → RS* + ½ H₂", "rev-vdW-DF2": -1.1, "r²SCAN+rVV10": -1.15, "optB88-vdW": -1.08, "BEEF-vdW": -0.95}], "agreement": {"margin": 0.3, "all methods": {"on_each_member's_sign": {"agree": 2, "disagree": 0}, "on_each_pair's_order": {"agree": 1, "disagree": 0}}, "r²SCAN+rVV10 against rev-vdW-DF2": {"on_each_member's_sign": {"agree": 2, "disagree": 0}, "on_each_pair's_order": {"agree": 1, "disagree": 0}, "mean_difference": -0.045, "mean_absolute_difference_as_percent_of_the_mean_size": 5.1, "mean_absolute_difference_in_changes_between_members_as_percent_of_their_mean_size": 2.2}, "optB88-vdW against rev-vdW-DF2": {"on_each_member's_sign": {"agree": 2, "disagree": 0}, "on_each_pair's_order": {"agree": 1, "disagree": 0}, "mean_difference": 0.03, "mean_absolute_difference_as_percent_of_the_mean_size": 3.4, "mean_absolute_difference_in_changes_between_members_as_percent_of_their_mean_size": 4.4}, "BEEF-vdW against rev-vdW-DF2": {"on_each_member's_sign": {"agree": 2, "disagree": 0}, "on_each_pair's_order": {"agree": 1, "disagree": 0}, "mean_difference": 0.155, "mean_absolute_difference_as_percent_of_the_mean_size": 17.7, "mean_absolute_difference_in_changes_between_members_as_percent_of_their_mean_size": 2.2}}}]}